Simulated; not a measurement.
{"material": "I4/mcm Co₂B(101) on Fm-3m KH(100)", "family": "metals on semiconductors and insulators", "design": {"substrate": "KH", "film": "Co2B", "fit": 1}, "method": "Our DFT code. r²SCAN+rVV10 with PAW at 480 eV and a dipole correction, on two stoichiometric slabs that meet at one interface, in vacuum. A metal's slab is about 12 Å thick, and another's about 18 to 22 Å, or less in the densest crystals. The learned potential PET-MAD, with D3, thins the strained film, relaxes each slab's far face, and searches the placings of a few stored endings. It moves a magnetic metal, and some other magnets, only as a whole, and those thin as a usual metal does. For up to three pairs of endings, DFT then relaxes up to 6 Å on each side of the interface, with the rest of the film rigid, and the same atoms of each slab alone. The values are those of the pair with the highest work of separation less the cost of its two cuts, which is the potential's less what the bare slabs gain in DFT. Band edges are the unstrained bulk crystals' in HSE06, plus spin–orbit shifts from r²SCAN in VASP where an element is as heavy as Cu (in a magnet, only with Se, Br, Te or I). They are lined up by the atoms' potentials in each slab's middle, and followed to the interface along any field there. Where a metal's carriers enter r²SCAN's own bands, they are read just behind the relaxed atoms. The crystals were relaxed once beforehand in VASP's r²SCAN+rVV10, and PET-MAD ranked their faces.", "check_against_measurements": {"summary": "The barriers were compared with published measurements on 249 pairs, whatever face was measured and with a pair's two barriers related by its measured gap, and were 0.45 eV off for electrons and 0.53 for holes (root mean square), with the largest misses on wide gaps. Their differences between two substrates under one metal beat predicting none, though for electrons only narrowly without the gaps of over 5 eV, but those between two metals on one substrate didn't: they were 0.44 eV off against 0.38, though 70% of those measured at 0.2 eV or more had the right sign. The works were compared with those of 62 pairs, mostly from liquid drops on ceramics or glass and then raised by 28% (the median by which the solid metals' calculated surface energies exceed their liquids' measured surface tensions), and were 0.76 J/m² too high on average, most of all on nitrides, SiC and diamond, and their differences were worse than predicting none (1.04 against 0.54 J/m²). The dipole is unchecked. Where two metals' barriers were calculated to differ by 0.65 eV or more, the measured difference was typically a third of that, so a ranking of metals is the calculation's, and may not hold in real contacts. The 25 electron barriers that were calculated at 0.6 eV or less, with 1.5 eV or more for holes, were 0.5 eV too low on average. About a fifth of the library was added after this comparison: most of its magnets, ordered alloys and semimetals, every crystal of over 24 atoms, and those with Pr, Nd or a noble gas. Eleven electron barriers with those metals, seven of them Cr's, were then 0.77 eV off, or 0.43 without Cr on BN, which was 2.2 eV too low. Three more were stopped unfinished.", "properties": {"electron barrier": {"bar": "missed, with an error in a change of substrate of 0.63 eV, against a bar of 0.40 and 1.31 for predicting no change", "least_change_taken_as_resolved": "0.65 eV"}, "hole barrier": {"bar": "missed, with an error in a change of substrate of 0.80 eV, against a bar of 0.40 and 1.71 for predicting no change", "least_change_taken_as_resolved": "0.8 eV"}}, "failed": {"a barrier's change between two metals on one substrate": "an error of 0.44 eV, against a bar of 0.40 and 0.38 for predicting no change", "work of separation": "an error in a change of 1.04 J/m², against a bar of 0.45 and 0.54 for predicting no change"}}, "known_limit": "Against measurements of liquid metals on crystals with a gap, this method's works of separation did worse than predicting no change. They are those of ideal, clean faces, and can be many times the measured ones, above all on diamond, SiC and nitrides. Our DFT code often warns that a k-mesh, which is shifted off Γ, lacks the crystal's symmetry. For 107 bulk crystals with that warning, the HSE06 gaps were within 0.1 eV of VASP's. Its effect on the slabs is untested.", "no_result": "The electrons did not reach self-consistency.", "run_times": ["structure search with the learned potential PET-MAD and D3 (105 atoms): 183 s on 16 vCPUs (AMD EPYC).", "r²SCAN+rVV10 potentials and edges of a bulk crystal in our DFT code (2 atoms): 6 s on 16 vCPUs (Intel Xeon).", "HSE06 band edges of a bulk crystal in our DFT code (2 atoms): 4 s on 16 vCPUs (AMD EPYC).", "r²SCAN+rVV10 relaxation of a slab in our DFT code, with no result: 15,012 s on 16 vCPUs (Intel Xeon).", "r²SCAN+rVV10 relaxation of a slab in our DFT code, 2 runs (42 to 63 atoms): 33 to 185 s each on 16 vCPUs (Intel Xeon).", "r²SCAN+rVV10 single point of a slab in our DFT code, 2 runs (42 to 63 atoms): 47 to 157 s each on 16 vCPUs (Intel Xeon)."]}